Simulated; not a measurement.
{"film": "amorphous In–Y oxide (In:Y = 5:1)", "defect": "an oxygen vacancy", "series": "Oxygen vacancies in amorphous In–Y oxide (In:Y = 5:1), from site to site", "method": "Plane-wave PAW DFT in our DFT code, at the one k-point (¼, ¼, ¼) and at the film's own fixed lattice. r²SCAN found the structures, with the middle of a smooth cutoff at 330 eV in the searches and then at 540 eV. HSE06, DD-PBE0 and HISS are single points at those structures, at 510 eV. DD-PBE0 has 1/ε∞ = 0.248 of exact exchange, by the film's calculated ε∞, and HISS is a double range-separated hybrid. An even number of electrons was relaxed without spin, and then tested for a lower magnetic state in r²SCAN, but in the hybrids only at saddles with a narrow gap. \"HSE06, relaxed\" is no single point, but has each structure converged again in HSE06. At each charge DFT relaxed starting structures about the site, and for a full shell that stayed there a learned potential proposed more. The lowest form at the site was taken, which needn't be the lowest in the cell. Where hops were searched, it then settled, step by step, into any lower minimum that it reaches with its electrons kept, either over less than 0.2 eV or, if that minimum is no hop away, by a way no higher than its lowest hop. Values are for the settled form unless they say otherwise. A vacancy lies at that O site of the perfect film which is left over when all O are matched to those by the least movement, so it can move while trapped electrons stay on some of the same metals. An ionised one often settles at another site, and its main level then includes that move. Annealing, which wasn't done, would let an ionised one find lower sites and the glass close up further about it, and so raise its levels. Where no other start held two electrons, some moved metals or an O by 1 to 3 Å to make room for them, and how fast such a form arises is unknown. A hop moves an O or H by over 1.5 Å to another site, or changes what an H is bonded to. It keeps any trapped electrons at every minimum and saddle on its way, and in r²SCAN has a barrier back of at least 0.15 eV. Its barrier is r²SCAN's highest saddle over the start, with no zero-point energy or correction for images. Where it has several, those within 0.1 eV of that one were tested too, and some lower ones, as where its prefactor is large. Its rate adds the waiting time over any of them that lengthens the wait by a quarter or more in some method. An untested one may still be the slowest. A rate is along that one way, and counts no time in any minimum but the start. A hop's end may fall further. A single hop may be undone, so these aren't the activation energies of diffusion. Climbing-image nudged elastic bands (NEBs) ran towards the likeliest neighbouring minima. A saddle was sought at each hump, and any that converged was relaxed down both sides, until saddles, or NEBs with no hump, joined the two ends, or a few rounds had run. The lowest hops found are given, with each sort of end in turn. Rates are from harmonic transition-state theory with quantum modes and no thermal expansion, times Skodje and Truhlar's tunnelling factor for a parabolic barrier. A prefactor is one saddle's rate divided by exp(−barrier/kT), so it includes the zero-point energy, which the barrier leaves out. Every method's rate has r²SCAN's prefactor, in which any other mode within 15 cm⁻¹ of zero counts as 15. The modes are the whole cell's, at the lower cutoff. Structures and charges are r²SCAN's. A metal counts as bonded to O and to H within 2.65 and 2.45 Å for In and 2.95 and 2.7 Å for Y. A bond to O is broken or made if it passes that by 0.15 Å on both sides. Coordinates are in Å from the O, the vacant site, the H or the middle of two H.", "film's_making": "The film is modelled by 6 cubic and periodic cells of 150 atoms, with no surface and no hydrogen of their own. They're fully oxidised (In at +3, Y at +3), so no cation dopes them, and they have no carriers. A learned potential cooled each from a melt, at 30 K/ps from 1,900 to 700 K, at no pressure. Its cations began mixed at random, and cells so small can't show whether they would separate. 2 more of this film's cells were dropped for beginning to crystallise. r²SCAN relaxed the cells to zero pressure, though a cube keeps a shear stress, mostly of 1 to 2 GPa, and aged them: it put a vacancy (neutral, and +2) or a proton at each O, or a hydride beside each metal atom, relaxed, undid that and relaxed again, and kept forms that were over 0.04 eV lower with no O–O or metal–metal bond. A wider search can still find lower ones. A sputtered or ALD film isn't made so, and its structure may differ.", "known_errors": "A random sample of defects was repeated, across some tens of amorphous oxides of In or Sn with various other cations. At the same structures, 55 r²SCAN barriers differed in VASP by 0.04 eV (root mean square; 5% of their mean). Against the RPA at the same structures, 227 barriers differed by 14% of their mean in r²SCAN, 8% in HSE06, 7% in DD-PBE0 and 18% in HISS (root mean squares). On average r²SCAN's were 7% lower, and HISS's 7% higher. The following tests are of the same methods in amorphous In–Ga–Zn oxides, and not in this film. At 34 sites r²SCAN's search was repeated with twice the effort and another seed. Of their 50 lowest barriers, 37 stayed within 0.05 eV. The rest moved by a median of 24%, and three several-fold, mostly as the defect began in another form. At the full cutoff and with opposite finite differences, 12 hops' r²SCAN prefactors moved by 0.08 of a decade (root mean square; 20%), but the harmonic approximation itself wasn't tested. Converged again in cells eight times as large, in r²SCAN at the lower cutoff, 61 barriers moved by 0.10 eV (root mean square; 12% of their mean), and most where the defect rearranges the film widely. Nine more had saddles whose filled level lay over r²SCAN's conduction edge or within 0.3 eV of it, and at least four of those ionised. Even with their electrons kept at the defect, the nine fell by 25% on average (17% in HSE06 at those structures), and two by over 75%. ", "lab_check": "Nothing that this method gives for defects in this film has been checked against measurements. Against six measured amorphous oxides with Sn or Mg, HSE06's gaps were on average 31% too narrow, and HISS's and DD-PBE0's 12 and 15% off (root mean squares). What follows is of the same method in oxides of In, Ga and Zn alone. We found no measured barrier or rate that is known to be this defect's, so these values are unchecked. Models of films' anneals and transistors' drift that were built on like calculations have missed their tests against measurements.", "cell": {"atoms": "In50 Y10 O90", "side_Å": 12.6, "film's_density_g/cm³": 6.63}, "site": "cell 6, site 131 (In4), an O that was chosen at random, apart from its cell's others", "charges": [{"charge": "+2", "start": {"vacant_O_site_in_the_perfect_film": {"its_metals_(and_how_many_O_each_has)": "In at 2.08 Å (5 O), In at 2.16 Å (6 O), In at 2.17 Å (6 O), In at 2.18 Å (6 O)", "Bader_charge_e": -1.29, "electron's_potential_energy_over_the_mean_at_O_eV": -0.14}}, "search": "12 relaxations at neighbouring places, 27 NEBs and 24 saddles", "hops": [{"hop": "the vacancy moves", "saddles_on_the_way": 1, "film's_change": {"furthest_move": "O by 1.75 Å", "move_over_0.5_Å": "3 O", "bonds_broken": "1 In–O and 1 Y–O", "bonds_made": "5 In–O"}, "saddle": {"its_unstable_mode_moves_most": "O", "moving_O's_metals": "In at 2.02 Å (4 O), In at 2.05 Å (5 O)", "atoms_within_3.5_Å_of_the_moving_O_xyz": "O 0.00 0.00 0.00; In -0.65 1.90 0.22; In 0.01 -2.01 -0.40; In -0.72 -0.71 2.48; O 1.29 -0.15 2.37; In 1.47 0.44 -2.31; In 2.79 -0.19 0.80; O 2.09 -2.15 -0.09; O -1.70 -0.19 -2.54; O 2.78 1.02 -0.85; O -0.85 -2.61 1.47; O 0.89 -1.59 -2.59; O 0.81 2.91 1.21; O -1.47 2.72 -1.45; O -2.55 2.04 1.12", "imaginary_wavenumber_cm⁻¹": 167}, "end": {"metals_about_the_emptied_site": "In3"}, "end_over_the_start_eV": {"r²SCAN": -0.35, "HSE06": -0.28, "DD-PBE0": -0.28, "HISS": -0.22, "HSE06, relaxed": -0.3}, "barrier_eV": {"r²SCAN": 0.22, "HSE06": 0.21, "DD-PBE0": 0.21, "HISS": 0.2, "HSE06, relaxed": 0.21}, "barrier's_range_across_methods": {"eV": 0.02, "percent_of_their_mean": 12}, "zero-point_change_eV": 0.0, "rates": {"100 °C": {"prefactor_THz": 4.5, "log10_of_the_rate_per_second": {"r²SCAN": 9.7, "HSE06": 9.9, "DD-PBE0": 9.8, "HISS": 10.0, "HSE06, relaxed": 9.8}, "range_in_decades": 0.3}, "250 °C": {"prefactor_THz": 4.6, "log10_of_the_rate_per_second": {"r²SCAN": 10.5, "HSE06": 10.7, "DD-PBE0": 10.7, "HISS": 10.8, "HSE06, relaxed": 10.7}, "range_in_decades": 0.2}, "400 °C": {"prefactor_THz": 4.7, "log10_of_the_rate_per_second": {"r²SCAN": 11.0, "HSE06": 11.1, "DD-PBE0": 11.1, "HISS": 11.2, "HSE06, relaxed": 11.1}, "range_in_decades": 0.2}}}, {"hop": "the vacancy moves", "saddles_on_the_way": 2, "film's_change": {"furthest_move": "O by 2.14 Å", "move_over_0.5_Å": "9 O and 2 In", "bonds_broken": "9 In–O and 1 Y–O", "bonds_made": "9 In–O"}, "saddle": {"its_unstable_mode_moves_most": "O", "moving_O's_metals": "In at 2.00 Å (4 O), In at 2.05 Å (5 O), In at 2.13 Å (6 O)", "atoms_within_3.5_Å_of_the_moving_O_xyz": "O 0.00 0.00 0.00; In 1.35 1.08 -1.01; In -1.96 -0.55 -0.24; In 0.77 -1.40 1.40; O -1.21 -2.14 1.25; O 0.81 0.79 2.59; O 2.49 -0.53 -1.65; O 2.84 -0.83 1.10; O -2.85 0.19 1.41; O 0.30 1.94 -2.52; In -0.48 2.40 2.13; O -2.49 0.50 -2.04; O -0.07 3.32 0.27; O 0.96 -3.24 0.22; In -1.52 2.61 -1.55; O -2.14 -2.20 -1.51; O 2.65 2.18 0.11; In 1.76 -2.52 -1.62", "imaginary_wavenumber_cm⁻¹": 60}, "end": {"metals_about_the_emptied_site": "In2Y"}, "end_over_the_start_eV": {"r²SCAN": -0.05, "HSE06": 0.01, "DD-PBE0": 0.01, "HISS": 0.01, "HSE06, relaxed": -0.04}, "barrier_eV": {"r²SCAN": 0.44, "HSE06": 0.39, "DD-PBE0": 0.39, "HISS": 0.34, "HSE06, relaxed": 0.36}, "barrier's_range_across_methods": {"eV": 0.1, "percent_of_their_mean": 26}, "zero-point_change_eV": 0.01, "rates": {"100 °C": {"prefactor_THz": 5.1, "log10_of_the_rate_per_second": {"r²SCAN": 6.8, "HSE06": 7.5, "DD-PBE0": 7.5, "HISS": 8.1, "HSE06, relaxed": 7.9}, "range_in_decades": 1.3}, "250 °C": {"prefactor_THz": 5.6, "log10_of_the_rate_per_second": {"r²SCAN": 8.5, "HSE06": 9.0, "DD-PBE0": 9.0, "HISS": 9.5, "HSE06, relaxed": 9.3}, "range_in_decades": 1.0}, "400 °C": {"prefactor_THz": 5.8, "log10_of_the_rate_per_second": {"r²SCAN": 9.5, "HSE06": 9.9, "DD-PBE0": 9.9, "HISS": 10.2, "HSE06, relaxed": 10.1}, "range_in_decades": 0.7}}}, {"hop": "the vacancy moves", "saddles_on_the_way": 2, "film's_change": {"furthest_move": "O by 2.97 Å", "move_over_0.5_Å": "3 O and 1 In", "bonds_broken": "3 In–O and 1 Y–O", "bonds_made": "5 In–O"}, "saddle": {"its_unstable_mode_moves_most": "O", "moving_O's_metals": "In at 2.01 Å (5 O), In at 2.06 Å (5 O), In at 2.12 Å (5 O)", "atoms_within_3.5_Å_of_the_moving_O_xyz": "O 0.00 0.00 0.00; In -0.68 -0.93 1.64; In 0.01 1.73 -1.12; In 0.54 -1.53 -1.36; O 1.57 0.42 -1.85; O -0.39 -2.64 0.35; O -0.38 1.55 2.40; O -1.96 2.15 -0.12; O -2.58 -1.16 1.03; In 1.57 1.93 1.76; In -3.15 0.43 -0.36; O 1.26 3.01 -0.06; O 0.53 -1.35 3.17", "imaginary_wavenumber_cm⁻¹": 129}, "end": {"metals_about_the_emptied_site": "In3Y"}, "end_over_the_start_eV": {"r²SCAN": 0.43, "HSE06": 0.51, "DD-PBE0": 0.51, "HISS": 0.63, "HSE06, relaxed": 0.5}, "barrier_eV": {"r²SCAN": 1.04, "HSE06": 1.12, "DD-PBE0": 1.12, "HISS": 1.26, "HSE06, relaxed": 1.11}, "barrier's_range_across_methods": {"eV": 0.21, "percent_of_their_mean": 19}, "zero-point_change_eV": -0.03, "rates": {"100 °C": {"prefactor_THz": 37.0, "log10_of_the_rate_per_second": {"r²SCAN": -0.5, "HSE06": -1.5, "DD-PBE0": -1.5, "HISS": -3.4, "HSE06, relaxed": -1.5}, "range_in_decades": 2.9}, "250 °C": {"prefactor_THz": 36.0, "log10_of_the_rate_per_second": {"r²SCAN": 3.5, "HSE06": 2.8, "DD-PBE0": 2.8, "HISS": 1.5, "HSE06, relaxed": 2.8}, "range_in_decades": 2.1}, "400 °C": {"prefactor_THz": 36.0, "log10_of_the_rate_per_second": {"r²SCAN": 5.7, "HSE06": 5.2, "DD-PBE0": 5.2, "HISS": 4.1, "HSE06, relaxed": 5.2}, "range_in_decades": 1.6}}}]}, {"charge": "0", "start": {"vacant_O_site_in_the_perfect_film": {"its_metals_(and_how_many_O_each_has)": "In at 2.08 Å (5 O), In at 2.16 Å (6 O), In at 2.17 Å (6 O), In at 2.18 Å (6 O)", "Bader_charge_e": -1.29, "electron's_potential_energy_over_the_mean_at_O_eV": -0.14}, "trapped_electrons": {"of_the_highest_filled_level": "In with 4 O has 15% (and gains 0.52 e), In with 5 O has 9% (and gains 0.30 e)", "closest_of_those_metals": "In–In at 3.11 Å, against 3.46 in the perfect film"}}, "search": "13 relaxations at neighbouring places, 11 NEBs and 11 saddles", "ionising": "It can give electrons to the conduction band. In r²SCAN the lowest such way found has its top 0.04 eV over the start. That is only an upper bound, and has no rate, since the band lies well over its true edge at this k-point.", "hops": "None with a converged saddle and its electrons trapped all the way was found within about 3.5 eV, which doesn't show that there is none.", "notes": ["The search went on past any minimum in which its electrons stayed on the same two metals, or in the same lone pair of a Sn, Sb or Ge, and counted that as its own site."]}], "note_on_the_runs": "A run of rough relaxations has up to four, with the time of all and the steps of the longest.", "run_times": ["rough r²SCAN relaxations of a search, in our DFT code, 7 runs (149 atoms): 110 to 920 s each on 4 vCPUs (AMD EPYC 9755, Intel Xeon).", "rough r²SCAN bands, with their saddles and descents, in our DFT code, 38 runs (149 atoms): 133 to 5,329 s each on 4 vCPUs (AMD EPYC, Intel Xeon).", "r²SCAN saddle search and single point, in our DFT code, 3 runs (149 atoms): 191 to 349 s each on 8 vCPUs (AMD EPYC, Intel Xeon).", "single points in HSE06, DD-PBE0, HISS, with the search for lower states, in our DFT code, 6 runs (149 atoms): 41 to 53 s each on one H100.", "HSE06 saddle search and single point, in our DFT code, 3 runs (149 atoms): 26 to 38 s each on one H100.", "r²SCAN relaxation and single point, in our DFT code, 4 runs (149 atoms): 216 to 365 s each on 8 vCPUs (AMD EPYC, Intel Xeon).", "HSE06 relaxation and single point, in our DFT code, 3 runs (149 atoms): 22 to 24 s each on one H100.", "the whole cell's rough r²SCAN force constants, by finite differences, in our DFT code, 4 runs (149 atoms): 142 to 200 s each on one H100."]}